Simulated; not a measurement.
{"formula": "Sr2Cu7", "space_group": "R-3m", "property": "orbital make-up of the electronic states", "method": {"name": "r²SCAN, with Löwdin's projections of the states", "program": "our DFT code", "known_error": "In our tests on 61 crystals, our DFT code and VASP agreed within 0.05 eV on a centre and 1 point on a share nine times in ten, but another choice of orbitals often changes a share by 10 to 60% of itself, and typically moves a centre by 0.1 eV, or by 0.3 for an early metal's d and 0.7 for a metal's p."}, "notes": ["Our DFT code projects the states on free atoms' orbitals, made orthogonal by Löwdin's method, and our own script averages over energy, so counts and shares are approximate.", "A shell's centre is the mean energy of the middle 80% of its filled states, over all its element's atoms, and its marks are the means around their 10% and 90% points. Its count includes its share of the bonds, so a formally empty shell has one too.", "Energies are from the Fermi level, and states are counted down to −12 eV. A shell may have gaps between its marks, so its centre is a mean and needn't be a level. Weight in a distant band can pull a mark far out, and the centre too.", "Densities of states are of both spins, and are converged to about 5%, except beside narrow peaks and in dips. Those at the Fermi level are averaged over about 0.1 eV, so beside a steep edge they take in its tail.", "The empty d shell of Sr is projected on for the shares, and not for the counts.", "The d shell of Sr is wide enough to take in part of the neighbours' states, so its weight at the Fermi level can be too high."], "caution": "Some of these results are doubtful; see the notes after them.", "structure": {"cell": {"a": 5.31, "c": 37.046}, "sites": [["Sr", "6c", 0, 0, 0.3512], ["Sr", "6c", 0, 0, 0.449], ["Cu", "3a", 0, 0, 0], ["Cu", "6c", 0, 0, 0.114], ["Cu", "6c", 0, 0, 0.2208], ["Cu", "9d", 0.5, 0, 0.5], ["Cu", "18h", 0.163, 0.837, 0.9398]], "relaxed_in": "r²SCAN", "starting_structure": "a guess, made by putting other elements into a known structure and scaling its cell"}, "values": {"filled_shells": {"Cu 3d": {"electrons_per_atom": 9.8, "centre_eV": -3.09, "lower_mark_eV": -4.1, "upper_mark_eV": -2.2}}, "states_at_the_fermi_level_per_eV_per_atom": 0.41, "mean_states_per_eV_per_atom_in_ranges_from_the_fermi_level": {"−1.5 to 0 eV": 0.33, "−0.3 to 0 eV": 0.36, "0 to 0.3 eV": 0.44, "0 to 1.5 eV": 0.48}, "shares_at_the_fermi_level_percent": {"Sr 4d": 37, "Cu 3d": 18, "the rest": 44}, "states_at_the_fermi_level_per_eV_per_atom_of_its_element": {"Sr 4d": 0.69, "Cu 3d": 0.097}}, "ground_state": {"method": "r²SCAN", "program": "our DFT code", "energy_above_hull_meV_per_atom": 56, "magnetic_order": "none"}, "notes_on_the_results": {"notes": ["Within 1.5 eV of the Fermi level the density of states, per eV and atom and averaged over about 0.1 eV, is highest (0.54) at +0.60 eV. Within 1.5 eV of the Fermi level it is lowest (0.26) at −1.00 eV.", "The rest of the states lies in shells that aren't named, such as most elements' outer s, or in no orbital, as between the atoms. At the Fermi level it is so large that the named shells are a poor description. Most metals' empty p shells aren't projected on, so their neighbours' counts and shares take in part of that weight."]}, "run_times": {"this_property": ["Our DFT code, r²SCAN single point with density of states, 2 runs (18 atoms, 8×8×8 k-mesh, 15×15×15 k-mesh for the density of states): 3.4 to 4.0 min each on 16 vCPUs (Intel Xeon).", "Of these, the runs added for the analysis of the shells (methods run: r²SCAN) used 54 vCPU-minutes.", "Of these, the runs added for the analysis of the Fermi level (methods run: r²SCAN) used 64 vCPU-minutes.", "A calculation may also rest on runs that weren't added for it."]}}